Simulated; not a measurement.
{"formula": "Ca3In2Ge4", "space_group": "C2/m", "property": "Bader charges", "method": {"name": "r²SCAN, with Bader's analysis of the density", "program": "our DFT code", "known_error": "In our tests on over 100 crystals, our DFT code's and VASP's mean charges of an element differed by 0.01 e in the median, and by about 0.3 e at most, in perchlorates, where our DFT code's match a calculation with all the electrons."}, "notes": ["Sites are numbered by element in the order of the structure's list, and are given only where an element's atoms differ by 0.05 e or more.", "A Bader charge is not an oxidation state: in a salt it's usually smaller, and in an alloy it also counts how the atoms share the space.", "Our own script averages the atoms' charges, and gives any maximum of the density on a bond between two like atoms of a non-metal or metalloid to those atoms.", "Electrons between the atoms, as in an electride, count as an atom's unless the density has a maximum there."], "structure": {"cell": {"a": 12.534, "b": 4.171, "c": 9.086, "beta": 112.75}, "sites": [["Ca", "2a", 0, 0, 0], ["Ca", "4i", 0.3926, 0, 0.3097], ["In", "4i", 0.3009, 0, 0.6609], ["Ge", "4i", 0.0834, 0, 0.3896], ["Ge", "4i", 0.2959, 0, 0.9608]], "relaxed_in": "r²SCAN", "starting_structure": "a guess, made by putting other elements into a known structure and scaling its cell"}, "values": {"mean_charges_e": {"Ca": 1.38, "In": 0.1, "Ge": -1.09}, "charges_of_unlike_sites_e": {"Ca1": 1.43, "Ca2": 1.36, "Ge1": -1.23, "Ge2": -0.95}, "mean_basin_volumes_Å3": {"Ca": 15.2, "In": 24.9, "Ge": 30.9}}, "ground_state": {"method": "r²SCAN", "program": "our DFT code", "energy_above_hull_meV_per_atom": 72, "magnetic_order": "none"}, "run_times": {"this_property": ["Our DFT code, r²SCAN single point with Bader charges (9 atoms, 432 k-points): 13 s on 16 vCPUs (AMD EPYC)."]}}